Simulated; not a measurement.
{"property": "ideal biaxial strength", "host": "Co", "host_structure": "hcp", "load": "biaxial tension in (1 1 -2 0)", "series": ["Ideal strengths of hcp Co", "The ideal strength of hcp crystals in biaxial tension in (1 1 -2 0)"], "definition": "The crystal is stretched equally along x and y, in (1 1 -2 0), as in a strained film. It is free along the normal, and its atoms relax. The stress is the mean of xx and yy. The x axis is along [0 0 0 1]. The ideal strength is the first peak of the true stress against the engineering strain, along a path that keeps the cell's periodicity and the symmetry that the load leaves. It is an upper bound for a crystal with no defects, and real ones usually fail far below it.", "method": "PBEsol, r²SCAN and RPBE each relaxed the crystal and followed its own path, in VASP 6.6.1 (a patched build), in a cell of 2 atoms with 17,496 k-points and Methfessel–Paxton smearing of 0.16 eV. All values are from plane waves to 600 eV and the PAW dataset Co_sv_GW. Stresses were corrected for the basis's Pulay stress. An optimiser of ours relaxed whatever the load's symmetry leaves free, until what was left should change the stress by about 1% or 0.02 GPa, though a point, even the peak, can be some 6% high where the crystal is about to give way. The highest point was then nudged, within that symmetry, and relaxed again more tightly. A fall of under 2% or 0.12 GPa isn't counted as a peak. The peak is the highest calculated point, so its strain can be off by half a step, and its stress can be about 2% low. The runs had collinear spin, from a ferromagnetic start. PBEsol's path was tested near its highest stress, and further back if it was unstable there. The test took the phonons by finite displacements (Phonopy), at the 8 wavevectors of a supercell of 16 atoms with 432 k-points, and long waves in every direction from the elastic constants under that stress. It misses instabilities at other wavevectors, and any that has healed by that strain. Wavevectors are in the conventional cell's reciprocal vectors. A long wave's stiffness isn't given where a phonon at Γ is imaginary. There is no spin–orbit coupling, zero-point motion or temperature.", "known_errors": "Values of this sort haven't been checked against measurements. In a sample of cases, a finer k-mesh with less smearing moved most peaks by under 1%, but several metals' by up to 7%. Where a curve pauses, the mesh can also decide whether that pause counts as the first peak, and so change the value severalfold. Single points in a second code, our DFT code, on the same structures gave most peak stresses within 2%, and all over 1 GPa within 6%. A metal's first slope is less certain than its peak. r²SCAN overstates ferromagnetic metals' moments, so PBEsol is the main method here.", "doubts": ["r²SCAN wrongly puts hcp Co 33 meV an atom above fcc, and in it the basal planes gain about 4 meV an atom by pairing up, even with no load. Where the load's symmetry allows, its path falls into that form, so an early peak of its own is probably the functional's fault."], "peak_stress_GPa": {"PBEsol": 39.1, "r2SCAN": 38.1, "RPBE": 31.3}, "agreement": "The methods span 7.8 GPa, or 22% of their mean size.", "strain_at_the_peak_percent": {"PBEsol": 24.0, "r2SCAN": 23.0, "RPBE": 24.0}, "how_the_path_ends": {"PBEsol and RPBE": "The stress passes through a smooth peak.", "r2SCAN": "The stress falls steeply or the crystal gives way between the peak and a strain of 23.5%."}, "earlier_instability": "In PBEsol the path becomes unstable at about 11.2% strain and 30.7 GPa, which is 79% of its highest stress, by a long elastic wave that runs along about (0, 0, 1) in x, y and z and moves the atoms along (1, 0, 0). Beyond that the crystal would leave this path. It may fail there, or turn into a less symmetric form that carries more, which wasn't followed.", "peak_stress_over_modulus_under_this_load_PBEsol": 0.087, "unstrained_crystal": {"space_group": "P6_3/mmc (194)", "conventional_cell_to_which_the_indices_refer": {"PBEsol": {"a_ang": 2.457, "c_ang": 3.969, "gamma": 120.0}, "r2SCAN": {"a_ang": 2.469, "c_ang": 4.014, "gamma": 120.0}, "RPBE": {"a_ang": 2.516, "c_ang": 4.071, "gamma": 120.0}}, "modulus_under_this_load_from_the_elastic_constants_PBEsol_GPa": 451, "the_same_from_a_parabola_through_the_path's_first_three_points_PBEsol_GPa": 444, "structure_PBEsol": {"cell_ang": [[0.0, 2.128, 1.229], [0.0, -2.128, 1.229], [3.969, 0.0, 0.0]], "atoms_ang": ["Co 0.992 -0.709 1.229", "Co 2.977 0.709 1.229"]}}, "path_PBEsol": {"columns": ["strain_percent", "stress_GPa", "energy_meV_per_atom", "volume_change_percent", "strain_along_z_percent", "the_Co–Co_bond_that_stretches_most_ang", "moment_muB_per_cell"], "rows": ["0.0 | -0.01 | 0.0 | 0.0 | 0.0 | 2.439 | 3.14", "0.8 | 3.48 | 1.9 | 1.0 | -0.6 | 2.451 | 3.16", "2.0 | 8.46 | 11.4 | 2.6 | -1.4 | 2.47 | 3.2", "4.0 | 15.8 | 43.5 | 5.5 | -2.5 | 2.502 | 3.25", "6.0 | 22.0 | 94.0 | 8.5 | -3.4 | 2.541 | 3.31", "8.0 | 26.4 | 158.8 | 11.6 | -4.4 | 2.581 | 3.38", "10.0 | 29.3 | 234.0 | 14.6 | -5.3 | 2.619 | 3.46", "12.0 | 31.6 | 316.8 | 17.7 | -6.2 | 2.659 | 3.53", "14.0 | 33.8 | 406.6 | 21.1 | -6.8 | 2.701 | 3.58", "16.0 | 35.8 | 503.4 | 24.8 | -7.2 | 2.746 | 3.63", "18.0 | 37.4 | 606.7 | 28.7 | -7.6 | 2.792 | 3.67", "20.0 | 38.4 | 715.2 | 32.7 | -7.9 | 2.839 | 3.7", "22.0 | 39.0 | 827.5 | 36.8 | -8.1 | 2.889 | 3.73", "24.0 | 39.1 | 942.3 | 41.1 | -8.3 | 2.963 | 3.76", "26.0 | 38.9 | 1058.6 | 45.3 | -8.5 | 3.0 | 3.78", "28.0 | 37.6 | 1173.8 | 49.8 | -8.6 | 3.176 | 3.81"]}, "tests_of_stability_PBEsol": {"columns": ["strain_percent", "lowest_phonon", "stiffness_of_the_softest_long_wave_GPa"], "rows": ["8.0 | 2.38 THz at q = (0, 0, 0.5) | 24.2", "10.0 | 1.31 THz at q = (0, 0.5, 0) | 7.6", "12.0 | 1.04i THz at q = (0, 0.5, 0) | -5.2", "20.0 | 3.80i THz at q = (0, 0.5, 0) | –"]}, "path_r2SCAN_strain_percent_and_stress_GPa": "0.0 -0.01; 0.8 2.61; 2.0 6.95; 4.0 12.5; 6.0 16.7; 8.0 20.1; 10.0 24.1; 12.0 28.1; 14.0 31.4; 16.0 34.0; 18.0 35.9; 20.0 37.3; 22.0 38.1; 23.0 38.1", "path_RPBE_strain_percent_and_stress_GPa": "0.0 0.01; 0.8 2.76; 2.0 6.62; 4.0 12.6; 6.0 17.1; 8.0 20.4; 10.0 22.7; 12.0 24.8; 14.0 26.9; 16.0 28.7; 18.0 30.0; 20.0 30.9; 22.0 31.3; 24.0 31.3; 26.0 30.9; 28.0 29.3", "at_the_highest_stress_PBEsol": {"space_group": "Cmcm (63)", "stresses_xx_yy_zz_yz_xz_xy_GPa_tension_positive": [40.0, 38.1, 0.0, 0.0, 0.0, 0.0], "bonds_in_the_cell_with_their_lengths_unstrained_and_here_ang": ["2 Co–Co: 2.44 to 2.96", "4 Co–Co: 2.44 to 2.88", "4 Co–Co: 2.46 to 2.87", "2 Co–Co: 2.46 to 2.25"], "structure": {"cell_ang": [[0.0, 2.639, 1.127], [0.0, -2.639, 1.127], [4.921, 0.0, 0.0]], "atoms_ang": ["Co 1.230 -0.826 1.127", "Co 3.691 0.826 1.127"]}}, "run_times": ["PBEsol relaxation of the crystal, in VASP (2 atoms): 621 s on 16 vCPUs (AMD EPYC).", "PBEsol relaxations along the path, in VASP, 9 runs (2 atoms): 1,213 to 2,098 s each on 16 vCPUs (AMD EPYC, Intel Xeon).", "PBEsol phonons and stiffness of the unstrained crystal, in VASP (36 atoms): 15,939 s on 32 vCPUs (Intel Xeon).", "PBEsol phonons and stiffness of the strained crystal, in VASP, 4 runs (16 atoms): 5,821 to 9,456 s each on 32 vCPUs (AMD EPYC, Intel Xeon).", "r²SCAN relaxation of the crystal, in VASP (2 atoms): 538 s on 16 vCPUs (AMD EPYC).", "r²SCAN relaxations along the path, in VASP, 20 runs (2 atoms): 1,342 to 30,976 s each on 16 vCPUs (AMD EPYC, Intel Xeon).", "relaxations along the path, in VASP, with no result as it passed its time limit: 36,004 s on 16 vCPUs (AMD EPYC).", "r²SCAN relaxations along the path, in VASP (2 atoms): 28,476 s on 32 vCPUs (AMD EPYC).", "RPBE relaxation of the crystal, in VASP (2 atoms): 219 s on 16 vCPUs (AMD EPYC).", "RPBE relaxations along the path, in VASP, 11 runs (2 atoms): 1,249 to 3,459 s each on 16 vCPUs (AMD EPYC, Intel Xeon)."]}